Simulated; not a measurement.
{"subject": "The ideal tensile strength of the Σ9 (221)[1-10] symmetric tilt boundary of Al (fcc), with Hg in place of Al", "series": ["Tensile strength of the Σ9 (221)[1-10] symmetric tilt boundary of Al (fcc) with guests, at 2.1 atoms per nm²", "Tensile strength of grain boundaries of Al (fcc) with Hg"], "method": "Plane-wave PAW DFT in VASP 6.6.1 (our patched build, which its runs name), at 0 K, without vibrations or spin–orbit coupling. A periodic bicrystal is stretched along its boundaries' normal, with its width held at the bulk's and no shear strain, and its atoms are relaxed at each step. The strength is the highest normal stress on that path. r²SCAN, PBEsol and RPBE each have a path of their own, on their own lattice and with their own random shaking. The cell is too small for a crack or a dislocation to start locally, so this is an ideal strength, far above a real one. The cell has 80 sites, is 5.6 Å across at its narrowest, and has two equivalent boundaries about 14 Å apart. Their starting form was proposed by a search on potentials, relaxed by DFT in our DFT code, and scaled to VASP's lattice. Strains count from that clean cell's height. Each boundary has one Hg atom for every 0.48 nm², started at the site that was lowest for it in a wider cell, though another may be lower at this coverage. Whether so much would gather there isn't tested. A large guest's path starts compressed, and that of a small one on a site may start stretched. The clean boundary is pulled in the same cell, which may be wider than its smallest repeat, and so weaker. The steps are of 3% strain, until the stress has fallen by a fifth, or for three steps after its highest. A bicrystal goes on past such a fall while it has slid more than it has opened, and for up to six steps after its highest while its stress is rising again. Two more, of 1.5% and 0.75%, then start from the highest point so far, and from any earlier peak that it fell a fifth from. Each step's start is shaken by 0.02 Å, and relaxed without symmetry, by an optimiser of ours, to 0.008 eV/Å, or until its stress is 30% under the highest. So a stress that is marked as not fully relaxed shows only where we stopped, and might have fallen to nothing. No test for saddles follows, and the highest point usually lies slightly past an instability. The datasets are Al and Hg, the cutoff is 450 eV, and the Gaussian smearing is 0.15 eV. The bicrystal's mesh is 8×5×2. Stresses are corrected for the basis's own (Pulay) stress, which was found from the bulk's energies, and is +0.0 GPa in r²SCAN. The k-points that are listed for the lattice's runs are counted before the crystal's symmetry reduced them. The paths have no spin.", "known_errors": "In our tests, other shaking and a finer k-mesh changed 15 strengths of six boundaries by a median 2%, but one by over 10% (Cu with Bi), and moved Cu's stresses before the peak by up to 9% of its strength, and Al's by about 5%. Merely rerunning an Ir boundary that rearranges changed its strength by up to 12%. Doubling the cell's narrow side lowered the strength of Mo's Σ5 (310) by 11%, and made the Σ3 (111) of Mo and W give way sooner too, but didn't change that of NiAl's Σ5 (310). A second code, our DFT code, with the unstretched cell's height and shear relaxed, gave seven r²SCAN strengths from 5% lower to 0.5% higher. ", "lab_check": "This sort passed its lab check, of the sign of a guest's effect in metals, but with no margin. By the median of two or three boundaries, r²SCAN had the right sign for 36 of 37 pairs of guest and metal that mechanical tests find embrittled, and for 4 of 6 that they find strengthened. Three of those six changes are within 2% of zero, and it wrongly has Th weaken Ir by about 30%. Two more pairs had too few values. Most of the measurements are loose, and the strengths' sizes are unchecked.", "doubts": ["Some of these results are doubtful; see the notes after them."], "the_clean_boundary": {"strain_percent_and_stress_GPa": {"r²SCAN": [[0.0], [6.0], [9.0, 7.7], [12.0, 8.3], [15.0, 8.5], [18.0, 9.3], [19.5, 9.4], [20.25, 7.3], [21.0, 7.5], [24.0, 7.9], [27.0, 8.1], [30.0, 9.2], [33.0, 7.8]], "PBEsol": [[0.0], [6.0], [9.0, 7.0], [12.0, 7.4], [15.0, 8.0], [18.0, 8.8], [21.0, 8.5], [24.0, 9.3], [24.75, 7.9], [25.5, 8.2], [27.0, 6.5, "not fully relaxed"]], "RPBE": [[0.0], [6.0], [9.0, 6.2], [12.0, 6.6], [15.0, 7.2], [18.0, 7.7], [18.75, 7.9], [19.5, 6.6], [21.0, 5.2, "not fully relaxed"]]}, "last_stress_before_it_first_gave_way_GPa": {"PBEsol": 8.8}, "strength_GPa": {"r²SCAN": 9.4, "PBEsol": 9.3, "RPBE": 7.9}, "r²SCAN_at_the_highest_stress": {"mean_sideways_stress_GPa": 8.5, "shear_stress_on_the_plane_GPa": 0.0}, "r²SCAN_structures": {"most_stretched_bond": {"atoms": "Al–Al", "length_A": {"at_0_percent": 2.84, "at_the_highest_stress": 4.24}, "its_nearer_atom_from_a_boundary_A": 2.5}, "roomiest_hole": {"at_0_percent": {"radius_to_the_nearest_nucleus_A": 2.2, "that_atom's_first_distance_from_a_boundary_A": 1}, "at_the_highest_stress": {"radius_to_the_nearest_nucleus_A": 2.4, "that_atom's_first_distance_from_a_boundary_A": 1}, "at_33_percent": {"radius_to_the_nearest_nucleus_A": 2.7, "that_atom's_first_distance_from_a_boundary_A": 1}}, "largest_sideways_slip_between_neighbours_A": {"at_the_highest_stress": 0.6, "at_33_percent": 1.6}}}, "the_boundary_with_Hg": {"strain_percent_and_stress_GPa": {"r²SCAN": [[0.0, -1.2], [2.4], [6.0], [9.0, 6.5], [12.0, 7.4], [15.0, 6.9], [18.0, 7.6], [18.75, 4.9, "not fully relaxed"], [19.5, 5.2, "not fully relaxed"], [21.0, "not fully relaxed"], [24.0, 5.0, "not fully relaxed"], [27.0, "not fully relaxed"]], "PBEsol": [[0.0], [2.6], [6.0, 4.6], [9.0, 6.2], [12.0, 7.1], [15.0, 7.5], [18.0, 8.3], [19.5, 8.6], [20.25, 5.9, "not fully relaxed"], [21.0, 5.7, "not fully relaxed"]], "RPBE": [[0.0, -0.7], [2.0], [6.0, 3.8], [9.0, 5.1], [12.0, 5.9], [13.5, 6.1], [14.25, 6.2], [15.0, 5.2], [18.0, 4.0, "not fully relaxed"], [21.0, 4.1, "not fully relaxed"]]}, "last_stress_before_it_first_gave_way_GPa": {"r²SCAN": 7.4}, "strength_GPa": {"r²SCAN": 7.6, "PBEsol": 8.6, "RPBE": 6.2}, "r²SCAN_at_the_highest_stress": {"mean_sideways_stress_GPa": 6.4, "shear_stress_on_the_plane_GPa": 0.1}, "r²SCAN_structures": {"most_stretched_bond": {"atoms": "Al–Al", "length_A": {"at_0_percent": 2.7, "at_the_highest_stress": 4.46}, "its_nearer_atom_from_a_boundary_A": 0.6}, "roomiest_hole": {"at_0_percent": {"radius_to_the_nearest_nucleus_A": 2.2, "that_atom's_first_distance_from_a_boundary_A": 3}, "at_the_highest_stress": {"radius_to_the_nearest_nucleus_A": 2.6, "that_atom's_first_distance_from_a_boundary_A": 1}, "at_27_percent_not_fully_relaxed": {"radius_to_the_nearest_nucleus_A": 3.8, "that_atom's_first_distance_from_a_boundary_A": 1}}, "largest_sideways_slip_between_neighbours_A": {"at_the_highest_stress": 1.1, "at_27_percent_not_fully_relaxed": 4.5}}}, "result": {"strength_GPa": {"r²SCAN": 7.6, "PBEsol": 8.6, "RPBE": 6.2}, "change_from_the_clean_boundary_percent": {"r²SCAN": -18.8, "PBEsol": -7.1, "RPBE": -21.1}, "agreement": "The methods span 28% of the highest strength. In r²SCAN and RPBE it's weaker than the clean boundary. In PBEsol it's within 10% of the clean boundary, which is too close to tell. In r²SCAN, PBEsol and RPBE a boundary rearranged before its highest stress, so that comparison is less sure."}, "structure": {"about": "The bicrystal at its highest stress, relaxed in r²SCAN, in Cartesian Å. Its boundaries began near 0.5 and 0.0 of its height.", "cell": [[5.641, 0.0, 0.0], [2.82, 8.461, 0.0], [0.0, 0.0, 32.361]], "atoms": ["Al 7.04 5.04 1.48", "Al 5.63 7.38 2.04", "Al 1.41 1.39 2.28", "Al 5.63 3.58 3.46", "Al 7.05 6.02 4.20", "Al 5.64 0.00 4.74", "Al 1.41 2.31 5.58", "Al 5.64 4.68 6.31", "Al 7.05 7.06 6.98", "Al 5.65 0.93 7.74", "Al 1.41 3.31 8.43", "Al 5.65 5.64 9.19", "Al 7.06 8.02 9.84", "Al 5.65 1.93 10.59", "Al 1.42 4.24 11.42", "Al 5.65 6.69 11.98", "Al 1.43 0.66 12.70", "Al 5.65 2.85 13.91", "Al 7.05 5.33 14.14", "Al 1.42 3.43 16.56", "Al 5.64 1.66 18.39", "Al 7.06 7.53 18.64", "Al 5.65 4.85 18.82", "Al 1.42 2.95 20.57", "Al 5.64 8.74 20.90", "Al 7.06 6.08 21.17", "Al 5.65 4.11 22.83", "Al 1.42 1.50 23.14", "Al 5.64 7.33 23.45", "Al 7.05 5.35 25.07", "Al 5.64 2.71 25.39", "Al 1.41 0.11 25.70", "Al 5.65 6.59 27.36", "Al 7.06 3.92 27.58", "Al 5.64 1.26 27.96", "Al 7.05 7.76 29.74", "Al 5.67 5.14 29.89", "Al 1.42 2.55 30.14", "Al 5.64 0.78 31.98", "Al 2.83 7.37 2.03", "Al 4.23 1.34 2.33", "Al 2.83 3.58 3.47", "Al 4.23 6.01 4.19", "Al 2.82 0.00 4.75", "Al 4.23 2.28 5.63", "Al 2.82 4.68 6.32", "Al 4.23 7.05 6.98", "Al 2.82 0.93 7.72", "Al 4.24 3.30 8.44", "Al 2.83 5.64 9.18", "Al 4.24 8.02 9.85", "Al 2.83 1.95 10.53", "Al 4.24 4.24 11.42", "Al 2.83 6.68 11.97", "Al 4.23 0.66 12.70", "Al 2.83 2.90 13.85", "Al 4.26 5.32 14.12", "Al 2.84 7.65 14.68", "Al 4.24 3.42 16.56", "Al 2.82 1.68 18.39", "Al 4.21 7.53 18.65", "Al 2.83 4.91 18.80", "Al 4.23 2.95 20.57", "Al 2.82 8.75 20.95", "Al 4.23 6.08 21.17", "Al 2.83 4.11 22.83", "Al 4.23 1.50 23.14", "Al 2.83 7.32 23.47", "Al 4.24 5.34 25.09", "Al 2.83 2.71 25.40", "Al 4.23 0.10 25.70", "Al 2.82 6.59 27.36", "Al 4.24 3.93 27.63", "Al 2.83 1.27 27.97", "Al 4.23 7.82 29.72", "Al 2.82 5.14 29.89", "Al 4.24 2.53 30.15", "Al 2.82 0.79 31.98", "Hg 5.60 7.08 16.09", "Hg 4.27 5.60 0.08"]}, "notes_on_the_results": {"doubts": ["In r²SCAN, the boundary with Hg gave way in part before its highest stress, so that is a rearranged structure's, and may depend much on the steps and the shaking.", "In PBEsol, the clean boundary gave way in part before its highest stress, so that is a rearranged structure's, and may depend much on the steps and the shaking.", "In RPBE, the clean boundary left its starting form before its highest stress, as neighbours slid by over 1 Å, so that is a rearranged structure's."]}, "run_times": ["r²SCAN stresses of the perfect crystal, for its lattice, in VASP (1 atoms): 55 s on 16 vCPUs (AMD EPYC).", "PBEsol stresses of the perfect crystal, for its lattice, in VASP (1 atoms): 21 s on 16 vCPUs (AMD EPYC).", "RPBE stresses of the perfect crystal, for its lattice, in VASP (1 atoms): 25 s on 16 vCPUs (Intel Xeon).", "r²SCAN relaxation in VASP, 26 runs (80 atoms): 1,412 to 30,347 s each on 32 vCPUs (AMD EPYC, Intel Xeon).", "PBEsol relaxation in VASP, 22 runs (80 atoms): 654 to 10,152 s each on 32 vCPUs (AMD EPYC, Intel Xeon).", "RPBE relaxation in VASP, 20 runs (80 atoms): 850 to 10,717 s each on 32 vCPUs (AMD EPYC, Intel Xeon)."]}